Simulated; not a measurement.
{"formula": "AgRhF4", "space_group": "P2_1/c", "property": "orbital make-up of the electronic states", "method": {"name": "r²SCAN, with Löwdin's projections of the states", "program": "our DFT code", "known_error": "In our tests on 61 crystals, our DFT code and VASP agreed within 0.05 eV on a centre and 1 point on a share nine times in ten, but another choice of orbitals often changes a share by 10 to 60% of itself, and typically moves a centre by 0.1 eV, or by 0.3 for an early metal's d and 0.7 for a metal's p."}, "notes": ["Our DFT code projects the states on free atoms' orbitals, made orthogonal by Löwdin's method, and our own script averages over energy, so counts and shares are approximate.", "A shell's centre is the mean energy of the middle 80% of its filled states, over all its element's atoms, and its marks are the means around their 10% and 90% points. Its count includes its share of the bonds, so a formally empty shell has one too.", "What a shell has below the lowest energy that is counted, as in the 2s bands of N, O and F, is left out, so its count can be short.", "Energies are from the valence-band top, and states are counted down to −12 eV. A shell may have gaps between its marks, so its centre is a mean and needn't be a level. Weight in a distant band can pull a mark far out, and the centre too.", "The shares of the highest filled and the lowest empty state are means over any states that are degenerate with them. Those within 0.3 eV can differ, since a flatter band nearby can outweigh that state.", "The rest of the states lies in shells that aren't named, such as most elements' outer s, or in no orbital, as between the atoms. Most metals' empty p shells aren't projected on, so their neighbours' counts and shares take in part of that weight.", "The remaining notes are on the crystal's structure and ground state.", "r²SCAN puts Cu's and Ag's filled d levels too high, so such a compound's gap is typically 1 to 2 eV too narrow, and can close."], "values": {"filled_shells": {"Ag 4d": {"electrons_per_atom": 9.9, "centre_eV": -1.55, "lower_mark_eV": -2.9, "upper_mark_eV": -0.7}, "Rh 4d": {"electrons_per_atom": 7.1, "centre_eV": -2.61, "lower_mark_eV": -7.1, "upper_mark_eV": -0.7}, "F 2p": {"electrons_per_atom": 5.6, "centre_eV": -5.28, "lower_mark_eV": -7.2, "upper_mark_eV": -2.8}}, "shares_within_0.3_eV_of_the_valence_band_top_percent": {"Ag 4d": 52, "F 2p": 27, "Rh 4d": 19, "the rest": 1}, "shares_within_0.3_eV_of_the_conduction_band_bottom_percent": {"Rh 4d": 72, "F 2p": 21, "Ag 4d": 1, "the rest": 6}, "shares_of_the_highest_filled_state_percent": {"Ag 4d": 49, "F 2p": 31, "Rh 4d": 20, "the rest": 1}, "shares_of_the_lowest_empty_state_percent": {"Rh 4d": 74, "F 2p": 20, "the rest": 6}}, "structure": {"cell": {"a": 6.086, "b": 4.974, "c": 5.222, "beta": 95.63}, "sites": [["Ag", "2a", 0, 0, 0], ["Rh", "2d", 0.5, 0, 0.5], ["F", "4e", 0.1963, 0.1244, 0.4009], ["F", "4e", 0.3928, 0.6674, 0.3118]], "relaxed_in": "r²SCAN", "starting_structure": "a guess, made by putting other elements into another crystal's structure, and relaxing or resizing it with learned potentials"}, "ground_state": {"method": "r²SCAN", "program": "our DFT code", "energy_above_hull_meV_per_atom": 4, "magnetic_order": "none"}, "run_times": {"this_property": ["Our DFT code, r²SCAN single point with density of states (12 atoms, 180 k-points, 1,089-point k-mesh for the density of states): 19 s on 16 vCPUs (AMD EPYC)."]}}